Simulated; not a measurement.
{"formula": "RaLaCuTe3", "space_group": "Cmcm", "property": "Bader charges", "method": {"name": "r²SCAN+rVV10, with Bader's analysis of the density", "program": "our DFT code", "known_error": "In our tests on over 100 crystals, our DFT code's and VASP's mean charges of an element differed by 0.01 e in the median, and by about 0.3 e at most, in perchlorates, where our DFT code's match a calculation with all the electrons."}, "notes": ["A Bader charge is not an oxidation state: in a salt it's usually smaller, and in an alloy it also counts how the atoms share the space.", "Our own script averages the atoms' charges, and gives any maximum of the density on a bond between two like atoms of a non-metal or metalloid to those atoms.", "The values leave out spin–orbit coupling.", "The remaining notes are on the crystal's structure and ground state.", "Nearly all the compounds of Ra from which the hull is built are copies of like elements' compounds, so a missing competing phase is likelier than usual.", "r²SCAN+rVV10 puts Cu's and Ag's filled d levels too high, so such a compound's gap is typically 0.6 to 1.1 eV too narrow, and can close.", "With spin–orbit coupling a gap in r²SCAN+rVV10 is usually too narrow, so it needn't be nearer the real one than the gap without."], "values": {"mean_charges_e": {"Ra": 1.45, "La": 1.72, "Cu": 0.16, "Te": -1.11}, "mean_basin_volumes_Å3": {"Ra": 32.7, "La": 22.8, "Cu": 17.2, "Te": 44.0}}, "structure": {"cell": {"a": 4.568, "b": 15.076, "c": 11.898}, "sites": [["Ra", "4c", 0, 0.2546, 0.25], ["La", "4a", 0, 0, 0], ["Cu", "4c", 0, 0.5356, 0.25], ["Te", "4c", 0, 0.9351, 0.25], ["Te", "8f", 0, 0.3608, 0.5694]], "relaxed_in": "r²SCAN+rVV10", "starting_structure": "a guess, made by putting other elements into another crystal's structure, with its cell estimated from like compounds, by learned potentials and a fit to DFT's volumes"}, "ground_state": {"method": "r²SCAN+rVV10", "program": "our DFT code", "energy_above_hull_meV_per_atom": 0, "magnetic_order": "none"}, "run_times": {"this_property": ["Our DFT code, r²SCAN+rVV10 single point with Bader charges (12 atoms, 96 k-points): 1.8 min on 4 vCPUs (Intel Xeon)."]}}